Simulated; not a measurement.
{"series": "Adsorption of the chlorosilanes on AlN(0001), with three F for every four top Al atoms", "what_changes": "the number of Cl", "about": "These values are gathered from the members' own records, and the series may have further members that aren't given here. A pair of members is compared in the methods that have both. The methods disagree on it if two put it in opposite orders, each by more than any stated margin, and it's otherwise too close to tell if one is within that margin. Signs are counted likewise. A percentage is null where the mean size is within the margin. Agreement between methods doesn't show that they're right.", "quantities": [{"quantity": "adsorption energy, in eV", "methods_and_checks": ["Plane-wave PAW DFT, with one adsorbate in a periodic slab's cell. A learned potential proposed the poses, r²SCAN+rVV10 relaxed the best, and the other functionals took its lowest structure, which they relaxed again on metals and left as it was elsewhere, so another form may be lower in them. Each value is for the lowest structure found in which the adsorbate stays whole, counted from the clean slab and the free adsorbate, and is negative for binding. A member that reacted in every start, or in effect in its lowest structure, is missing. Reactions weren't searched for and no barrier was calculated, so a member with no remark on a lower product may be only metastable too. Members can also differ in their cell, as each one's coverage shows, and unlike surfaces in their slab's thickness and in how fully they're ended."], "members": [{"member": "SiH4", "note": "1.0 per nm²; H bonded to the surface's Al at 1.75 Å, with 4 Al–F bonds of the slab opened; its class is unchecked against measurements", "r²SCAN+rVV10": -0.84, "rev-vdW-DF2": -0.67, "RPBE-D3": -0.79, "HSE06-D3": -0.95, "ωB97M-V": -0.72}, {"member": "SiH2Cl2", "note": "1.0 per nm²; Cl bonded to the surface's Al at 2.36 Å, with 8 Al–F bonds of the slab opened; the search also met a lower product of a reaction, at -2.06 eV in r²SCAN+rVV10; its class is unchecked against measurements", "r²SCAN+rVV10": -1.59, "rev-vdW-DF2": -1.24, "RPBE-D3": -1.31, "HSE06-D3": -1.75, "ωB97M-V": -1.44}, {"member": "SiCl4", "note": "1.0 per nm²; Si bonded to the surface's F at 1.67 Å, with 6 Al–F bonds of the slab opened; the search also met a lower product of a reaction, at -1.70 eV in r²SCAN+rVV10; its class is unchecked against measurements", "r²SCAN+rVV10": -1.48, "rev-vdW-DF2": -1.03, "RPBE-D3": -0.99, "HSE06-D3": -1.69, "ωB97M-V": -1.32}], "agreement": {"margin": 0.05, "all methods": {"on_each_member's_sign": {"agree": 3, "disagree": 0}, "on_each_pair's_order": {"agree": 3, "disagree": 0}}, "rev-vdW-DF2 against r²SCAN+rVV10": {"on_each_member's_sign": {"agree": 3, "disagree": 0}, "on_each_pair's_order": {"agree": 3, "disagree": 0}, "mean_difference": 0.323, "mean_absolute_difference_as_percent_of_the_mean_size": 24.8, "mean_absolute_difference_in_changes_between_members_as_percent_of_their_mean_size": 37.3}, "RPBE-D3 against r²SCAN+rVV10": {"on_each_member's_sign": {"agree": 3, "disagree": 0}, "on_each_pair's_order": {"agree": 3, "disagree": 0}, "mean_difference": 0.273, "mean_absolute_difference_as_percent_of_the_mean_size": 21.0, "mean_absolute_difference_in_changes_between_members_as_percent_of_their_mean_size": 58.7}, "HSE06-D3 against r²SCAN+rVV10": {"on_each_member's_sign": {"agree": 3, "disagree": 0}, "on_each_pair's_order": {"agree": 3, "disagree": 0}, "mean_difference": -0.16, "mean_absolute_difference_as_percent_of_the_mean_size": 12.3, "mean_absolute_difference_in_changes_between_members_as_percent_of_their_mean_size": 13.3}, "ωB97M-V against r²SCAN+rVV10": {"on_each_member's_sign": {"agree": 3, "disagree": 0}, "on_each_pair's_order": {"agree": 3, "disagree": 0}, "mean_difference": 0.143, "mean_absolute_difference_as_percent_of_the_mean_size": 11.0, "mean_absolute_difference_in_changes_between_members_as_percent_of_their_mean_size": 5.3}}}]}